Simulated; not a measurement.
{"material": "F-43m CdS(110) on Imma NiFe₂O₄(100) [spinel (110)]", "family": "junctions of semiconductors and insulators", "design": {"substrate": "NiFe2O4", "film": "CdS F-43m", "fit": 1}, "method": "One abrupt interface between two stoichiometric slabs in vacuum, at 0 K, with the film strained to the substrate. Indices are on the axes of each space group's standard setting. Each crystal was relaxed beforehand in r²SCAN+rVV10 in VASP. The learned potential PET-MAD ranked its faces and endings, and with D3 chose the arrangement, and but for magnetic metals and some other magnets set the film's thinning and inner displacements and each slab's far face, which DFT holds as they are. r²SCAN+rVV10 in our DFT code (PAW, 480 eV, dipole correction) relaxed up to 6 Å on each side of the interface, and the same atoms of each slab alone, for up to three pairs of endings. The values are those of the pair with the highest work of separation less the cost of its two cuts, which is the potential's less what the bare slabs gain in DFT. Band edges are those of the unstrained bulk crystals in HSE06, plus any spin–orbit shift from r²SCAN in VASP, lined up by the atoms' potentials in each slab's middle, and followed to the interface along any field there.", "check_against_measurements": {"summary": "The valence offsets were compared with published measurements on 103 pairs, whatever face was measured, and the conduction offsets on 40, many of them derived from measured gaps. They were 0.91 and 0.93 eV off (root mean square). Half of the valence offsets were within 0.38 eV, but 19 missed by over 1 eV, and the worst by 3.9 eV. Sorted afterwards, those with a face that is said to be made neutral by a partly filled plane, or with a warning of a field, did no better than predicting no change, and those with a gap of over 6 eV were about 1.2 eV off. The work and the dipole are unchecked. About a fifth of the library was added after this comparison: most of its magnets, ordered alloys and semimetals, every crystal of over 24 atoms, and those with Pr, Nd or a noble gas.", "properties": {"valence offset": {"bar": "missed, with a mean error in a change of 0.92 eV, against a bar of 0.35 and 1.76 for predicting no change", "least_change_taken_as_resolved": "0.95 eV"}, "conduction offset": {"bar": "missed, with a mean error in a change of 0.70 eV, against a bar of 0.35 and 1.42 for predicting no change", "least_change_taken_as_resolved": "0.95 eV"}}}, "known_limit": "Our DFT code often warns that a k-mesh, which is shifted off Γ, lacks the crystal's symmetry. For 107 bulk crystals with that warning, the HSE06 gaps were within 0.1 eV of VASP's. Its effect on the slabs is untested.", "warnings": ["HSE06 can miss a magnet's gap by over 1 eV. It makes those of iron(III)'s and chromium(III)'s oxides too wide, and those of manganese(II)'s compounds too narrow.", "NiFe₂O₄ is an ordered cell, which stands for a crystal whose mixed atoms are usually disordered.", "Nothing tests how far the two crystals would react in time, or whether this interface could be grown. Other faces, endings or oxygen contents can give very different values."], "caution": "Some of these results are doubtful; see the notes after them.", "substrate": {"formula": "NiFe2O4", "space_group": "Imma", "lattice_lengths_A": [5.864, 5.865, 8.24], "face": "(100)", "cells_in_the_ending": 1, "outer_planes_before_relaxing": "FeO₂, Ni₂Fe₂O₄ at 1.5 Å, Fe₂O₄ at 3.0 Å (the cut goes through a plane of Fe₂O₄, and leaves it partly filled, with FeO₂)", "on_the_relaxed_bare_face": "each element's outermost atom lies at a depth of 0.0 Å for O, 0.2 Å for Fe and 1.5 Å for Ni", "hse06_gap_eV": 2.51, "r2scan_rvv10_gap_without_spin_orbit_coupling_eV": 0.65, "spin_orbit_coupling_included": false, "bare_ionisation_energy_eV": 6.82, "bare_electron_affinity_eV": 4.3}, "film": {"formula": "CdS", "space_group": "F-43m", "lattice_lengths_A": [5.862, 5.862, 5.862], "face": "(110)", "cells_in_the_ending": 1, "outer_planes_before_relaxing": "CdS, CdS at 2.1 Å", "on_the_relaxed_bare_face": "each element's outermost atom lies at a depth of 0.0 Å for S and 0.7 Å for Cd", "note": "The lattice lengths are the unstrained crystal's, and the bare levels the strained film's.", "hse06_gap_eV": 2.11, "r2scan_rvv10_gap_without_spin_orbit_coupling_eV": 1.5, "spin_orbit_coupling_included": true, "bare_ionisation_energy_eV": 6.68, "bare_electron_affinity_eV": 4.57}, "fit": "2 cells of CdS(110) on 1 of NiFe₂O₄(100), with [001] along [010], in 48.3 Å² and 156 atoms; the film is strained by +0.1% and −0.6% in the plane and +0.2% along its normal", "values": {"valence_offset_eV": -0.03, "conduction_offset_eV": -0.44, "work_of_separation_J_per_m2": 1.22, "shortest_distance_across_A": 2.32, "interface_dipole_eV": -0.17, "alignment": "between types I and II, as the two valence edges are nearly level"}, "standard_errors": {}, "definitions": {"valence_offset_eV": "The film's valence edge less the substrate's.", "conduction_offset_eV": "The film's conduction edge less the substrate's.", "work_of_separation_J_per_m2": "The energy to part the interface into two relaxed slabs, with the film still strained.", "shortest_distance_across_A": "The shortest distance between an atom of the substrate and one of the film.", "interface_dipole_eV": "How far joining raises the film's levels against the substrate's, from where a common vacuum level puts them."}, "search": ["the learned potential PET-MAD, with D3's dispersion, relaxed 32 placings, and has a work of separation of 1.26 J/m² for this one", "NiFe₂O₄ ends, before relaxing and in one cell of its face, in FeO₂, Ni₂Fe₂O₄ at 1.5 Å, Fe₂O₄ at 3.0 Å (the cut goes through a plane of Fe₂O₄, and leaves it partly filled, with FeO₂)", "CdS ends, before relaxing and in one cell of its face, in CdS, CdS at 2.1 Å", "NiFe₂O₄'s indices are on its ordered cell's axes, and its (100) is the (110) face of its parent spinel", "the potential has no spin, and was given Mg in place of Ni and Ga in place of Fe"], "other_endings": [], "bonding": "shortest distance across 2.32 Å (Cd–O, the film's atom first); contacts within 1.17 times their covalent radii and 0.7 Å of both atoms' shortest: Cd–O 6.2 per nm² at 2.32–2.44 Å, S–Fe 2.1 per nm² at 2.38 Å, S–Ni 2.1 per nm² at 2.44 Å, Cd–Fe 4.1 per nm² at 2.86–3.02 Å", "magnetism": ["bulk NiFe₂O₄ is ferrimagnetic, with 1.5 µB on Ni, 4.0 µB on Fe and 3.8 µB on Fe (opposed) and 2.0 µB for each formula unit, which came lowest from 7 collinear starts in VASP's r²SCAN before it was relaxed, by 57 meV for each magnetic atom; longer and non-collinear orders weren't tried, and the real crystal's may differ", "in our DFT code's spheres, which differ from VASP's, its magnetic atoms nearest the interface have 3.5 µB on Fe, against 3.4 µB on Fe at the bare face; inside the slab they have 3.5 to 3.8 µB on Fe and 1.6 µB on Ni", "with spins started as in the bulk, the joined cell has 32.0 µB, and its parts 32.0"], "moments_of_the_structures_atoms_bohr_magnetons": [0.06, 3.33, 0.25, 1.54, 1.54, -3.25, -3.5, 0.04, 0.06, 0.04, 0.06, 0.04, 0.11, 3.68, 3.72, -0.02, 0.1, 1.55, 1.55, -3.53, -3.49, 0.12, 0.06, 0.12, 0.06, 0.04, 0.04, 3.8, 3.8, 0.04, 0.02, 1.55, 1.55, -3.53, -3.53, 0.1, 0.11, 0.1, 0.11, 0.04, 0.04, 3.81, 3.81, 0.04, 0.04, 1.55, 1.55, -3.53, -3.53, 0.11, 0.1, 0.11, 0.1, 0.04, 0.04, 3.81, 3.81, 0.04, 0.04, 1.55, 1.55, -3.53, -3.53, 0.11, 0.11, 0.11, 0.1, 0.04, 0.04, 3.81, 3.81, 0.04, 0.04, 1.55, 1.55, -3.53, -3.53, 0.1, 0.11, 0.1, 0.11, 0.03, 0.05, 3.8, 3.8, 0.04, 0.05, 1.55, 1.55, -3.54, -3.52, 0.12, 0.07, 0.13, 0.06, 0.06, -0.0, 3.76, 3.7, 0.09, 0.06, 1.55, 1.55, -3.43, -3.44, 0.0, 0.09, 0.02, 0.11, 0.26, 3.46, 0.03, -0.0, 0.0, -0.0, 0.0, 0.0, 0.0, 0.0, 0.0, 0.0, 0.0, 0.0, 0.0, 0.0, 0.0, 0.0, 0.0, 0.0, 0.0, 0.0, 0.01, 0.01, 0.06, -0.0, -0.0, 0.0, -0.0, 0.0, -0.0, -0.0, -0.0, 0.0, -0.0, -0.0, 0.0, 0.0, -0.0, -0.0, 0.0, 0.0, -0.0, -0.0, 0.01, 0.0, -0.05], "structure": {"cell_A": [[5.865, 0.0, 0.0], [0.0, 8.24, 0.0], [0.0, 0.0, 60.48]], "symbols": "O Fe O Ni Ni Fe Fe O O O O O O Fe Fe O O Ni Ni Fe Fe O O O O O O Fe Fe O O Ni Ni Fe Fe O O O O O O Fe Fe O O Ni Ni Fe Fe O O O O O O Fe Fe O O Ni Ni Fe Fe O O O O O O Fe Fe O O Ni Ni Fe Fe O O O O O O Fe Fe O O Ni Ni Fe Fe O O O O O O Fe Fe O O Ni Ni Fe Fe O O O O O Fe O Cd S Cd S Cd S Cd S Cd S Cd S Cd S Cd S Cd S Cd S Cd S Cd S Cd S Cd S Cd S Cd S Cd S Cd S Cd S Cd S Cd S Cd S", "substrate_atoms": 112, "positions_from_the_learned_potential_A": [[1.46, 0.15, 7.63], [1.47, 1.89, 7.88], [1.47, 3.67, 7.73], [2.81, 4.22, 9.15], [0.12, 4.22, 9.15], [4.4, 1.18, 9.58], [1.46, 7.28, 9.12], [2.94, 6.17, 9.23], [2.91, 2.11, 9.23], [5.85, 6.17, 9.23], [0.02, 2.11, 9.23], [4.4, 4.18, 10.45], [1.46, 4.0, 10.63], [4.4, 6.18, 10.46], [1.46, 2.09, 10.74], [4.4, 8.12, 10.76], [1.47, 0.17, 10.7], [0.02, 8.2, 12.14], [2.91, 8.2, 12.14], [1.47, 5.12, 12.12], [4.4, 3.23, 12.08], [0.06, 2.06, 12.13], [5.75, 6.16, 12.12], [2.88, 2.06, 12.12], [3.04, 6.16, 12.12], [1.47, 0.07, 13.52], [4.4, 8.17, 13.52], [1.47, 2.06, 13.58], [4.4, 6.18, 13.58], [1.47, 4.05, 13.64], [4.4, 4.19, 13.64], [2.93, 4.12, 15.05], [5.87, 4.12, 15.05], [4.4, 1.01, 15.05], [1.47, 7.23, 15.05], [3.01, 6.16, 15.05], [2.85, 2.08, 15.05], [5.79, 6.16, 15.05], [0.08, 2.08, 15.05], [4.4, 4.19, 16.46], [1.47, 4.05, 16.46], [4.4, 6.18, 16.51], [1.47, 2.06, 16.51], [4.4, 8.17, 16.57], [1.47, 0.07, 16.57], [0.0, 0.0, 17.98], [2.93, 0.0, 17.98], [1.47, 5.13, 17.98], [4.4, 3.11, 17.98], [0.08, 2.04, 17.98], [5.79, 6.2, 17.98], [2.85, 2.04, 17.98], [3.01, 6.2, 17.98], [1.47, 0.07, 19.39], [4.4, 8.17, 19.39], [1.47, 2.06, 19.45], [4.4, 6.18, 19.45], [1.47, 4.05, 19.5], [4.4, 4.19, 19.5], [2.93, 4.12, 20.91], [0.0, 4.12, 20.91], [4.4, 1.01, 20.91], [1.47, 7.23, 20.91], [3.01, 6.16, 20.91], [2.85, 2.08, 20.91], [5.79, 6.16, 20.91], [0.08, 2.08, 20.91], [4.4, 4.19, 22.32], [1.47, 4.05, 22.32], [4.4, 6.18, 22.38], [1.47, 2.06, 22.38], [4.4, 8.17, 22.44], [1.47, 0.07, 22.44], [0.0, 0.0, 23.84], [2.93, 0.0, 23.84], [1.47, 5.13, 23.84], [4.4, 3.11, 23.84], [0.08, 2.04, 23.84], [5.79, 6.2, 23.84], [2.85, 2.04, 23.84], [3.01, 6.2, 23.84], [1.47, 0.07, 25.25], [4.4, 8.17, 25.25], [1.47, 2.06, 25.31], [4.4, 6.18, 25.31], [1.47, 4.05, 25.37], [4.4, 4.19, 25.37], [2.92, 4.1, 26.76], [0.01, 4.1, 26.77], [4.39, 0.99, 26.78], [1.47, 7.32, 26.81], [3.01, 6.19, 26.74], [2.83, 2.05, 26.77], [5.8, 6.19, 26.74], [0.11, 2.05, 26.81], [4.39, 4.27, 28.13], [1.47, 4.0, 28.23], [4.41, 6.23, 28.12], [1.47, 2.04, 28.37], [4.42, 8.14, 28.3], [1.48, 0.06, 28.4], [5.85, 8.24, 29.74], [3.04, 0.04, 29.81], [1.5, 5.11, 29.68], [4.34, 3.1, 29.56], [5.86, 2.03, 29.74], [5.83, 6.15, 29.57], [2.9, 2.02, 29.62], [3.02, 6.19, 29.59], [4.54, 7.65, 31.24], [4.4, 5.86, 30.86], [4.42, 4.09, 31.17], [0.63, 6.28, 52.19], [1.79, 0.1, 52.85], [3.15, 0.1, 50.74], [4.62, 6.28, 50.56], [0.24, 6.26, 48.5], [1.72, 0.08, 48.59], [3.12, 0.07, 46.48], [4.6, 6.25, 46.48], [0.19, 6.25, 44.41], [1.67, 0.07, 44.4], [3.12, 0.07, 42.33], [4.6, 6.25, 42.33], [0.19, 6.25, 40.25], [1.67, 0.07, 40.25], [3.12, 0.07, 38.17], [4.6, 6.25, 38.17], [0.35, 6.19, 36.25], [1.66, 0.11, 36.11], [3.18, 0.2, 34.05], [4.44, 6.28, 34.39], [0.26, 7.1, 32.86], [1.75, 0.52, 32.0], [0.63, 2.16, 52.19], [1.79, 4.22, 52.85], [3.15, 4.22, 50.74], [4.62, 2.16, 50.56], [0.24, 2.14, 48.5], [1.72, 4.2, 48.59], [3.12, 4.19, 46.48], [4.6, 2.13, 46.48], [0.19, 2.13, 44.41], [1.67, 4.19, 44.4], [3.12, 4.19, 42.33], [4.6, 2.13, 42.33], [0.19, 2.13, 40.25], [1.67, 4.19, 40.25], [3.12, 4.19, 38.17], [4.6, 2.13, 38.17], [0.23, 2.22, 36.14], [1.8, 4.18, 35.98], [3.23, 4.15, 33.71], [4.71, 2.18, 34.02], [0.29, 2.6, 31.96], [1.47, 4.84, 32.0]], "relaxed_positions_A": [[1.46, 0.15, 7.63], [1.47, 1.89, 7.88], [1.47, 3.67, 7.73], [2.81, 4.22, 9.15], [0.12, 4.22, 9.15], [4.4, 1.18, 9.58], [1.46, 7.28, 9.12], [2.94, 6.17, 9.23], [2.91, 2.11, 9.23], [5.85, 6.17, 9.23], [0.02, 2.11, 9.23], [4.4, 4.18, 10.45], [1.46, 4.0, 10.63], [4.4, 6.18, 10.46], [1.46, 2.09, 10.74], [4.4, 8.12, 10.76], [1.47, 0.17, 10.7], [0.02, 8.2, 12.14], [2.91, 8.2, 12.14], [1.47, 5.12, 12.12], [4.4, 3.23, 12.08], [0.06, 2.06, 12.13], [5.75, 6.16, 12.12], [2.88, 2.06, 12.12], [3.04, 6.16, 12.12], [1.47, 0.07, 13.52], [4.4, 8.17, 13.52], [1.47, 2.06, 13.58], [4.4, 6.18, 13.58], [1.47, 4.05, 13.64], [4.4, 4.19, 13.64], [2.93, 4.12, 15.05], [5.87, 4.12, 15.05], [4.4, 1.01, 15.05], [1.47, 7.23, 15.05], [3.01, 6.16, 15.05], [2.85, 2.08, 15.05], [5.79, 6.16, 15.05], [0.08, 2.08, 15.05], [4.4, 4.19, 16.46], [1.47, 4.05, 16.46], [4.4, 6.18, 16.51], [1.47, 2.06, 16.51], [4.4, 8.17, 16.57], [1.47, 0.07, 16.57], [0.0, 0.0, 17.98], [2.93, 0.0, 17.98], [1.47, 5.13, 17.98], [4.4, 3.11, 17.98], [0.08, 2.04, 17.98], [5.79, 6.2, 17.98], [2.85, 2.04, 17.98], [3.01, 6.2, 17.98], [1.47, 0.07, 19.39], [4.4, 8.17, 19.39], [1.47, 2.06, 19.45], [4.4, 6.18, 19.45], [1.47, 4.05, 19.5], [4.4, 4.19, 19.5], [2.93, 4.12, 20.91], [0.0, 4.12, 20.91], [4.4, 1.01, 20.91], [1.47, 7.23, 20.91], [3.01, 6.16, 20.91], [2.85, 2.08, 20.91], [5.79, 6.16, 20.91], [0.08, 2.08, 20.91], [4.4, 4.19, 22.32], [1.47, 4.05, 22.32], [4.4, 6.18, 22.38], [1.47, 2.06, 22.38], [4.4, 8.17, 22.44], [1.47, 0.07, 22.44], [0.0, 0.0, 23.84], [2.93, 0.0, 23.84], [1.47, 5.13, 23.84], [4.4, 3.11, 23.84], [0.08, 2.04, 23.84], [5.79, 6.2, 23.84], [2.85, 2.04, 23.84], [3.01, 6.2, 23.84], [1.47, 0.07, 25.25], [4.4, 8.17, 25.25], [1.47, 2.06, 25.31], [4.4, 6.18, 25.31], [1.47, 4.05, 25.37], [4.4, 4.19, 25.37], [2.92, 4.1, 26.77], [0.01, 4.1, 26.77], [4.39, 1.03, 26.78], [1.47, 7.28, 26.8], [2.99, 6.17, 26.75], [2.84, 2.07, 26.77], [5.82, 6.17, 26.75], [0.09, 2.07, 26.79], [4.39, 4.22, 28.14], [1.46, 4.02, 28.22], [4.42, 6.2, 28.13], [1.46, 2.04, 28.4], [4.4, 8.16, 28.32], [1.47, 0.05, 28.39], [5.85, 8.21, 29.73], [2.99, 0.02, 29.81], [1.47, 5.14, 29.68], [4.35, 3.08, 29.62], [5.87, 2.0, 29.74], [5.81, 6.15, 29.61], [2.9, 2.0, 29.62], [2.98, 6.21, 29.61], [4.56, 7.74, 31.24], [4.32, 5.91, 30.93], [4.46, 4.11, 31.17], [0.65, 6.29, 52.2], [1.81, 0.11, 52.86], [3.17, 0.11, 50.75], [4.64, 6.29, 50.58], [0.26, 6.27, 48.51], [1.73, 0.1, 48.6], [3.14, 0.08, 46.5], [4.62, 6.26, 46.49], [0.21, 6.26, 44.42], [1.69, 0.08, 44.42], [3.14, 0.08, 42.34], [4.62, 6.26, 42.34], [0.21, 6.26, 40.26], [1.69, 0.08, 40.26], [3.14, 0.08, 38.19], [4.62, 6.26, 38.18], [0.35, 6.21, 36.25], [1.69, 0.12, 36.08], [3.19, 0.21, 33.98], [4.47, 6.31, 34.37], [0.33, 7.02, 32.79], [1.78, 0.48, 31.89], [0.65, 2.17, 52.2], [1.81, 4.23, 52.86], [3.17, 4.23, 50.75], [4.64, 2.17, 50.58], [0.26, 2.15, 48.51], [1.73, 4.22, 48.6], [3.14, 4.2, 46.5], [4.62, 2.14, 46.49], [0.21, 2.14, 44.42], [1.69, 4.2, 44.42], [3.14, 4.2, 42.34], [4.62, 2.14, 42.34], [0.21, 2.14, 40.26], [1.69, 4.2, 40.26], [3.14, 4.2, 38.19], [4.62, 2.14, 38.18], [0.25, 2.2, 36.15], [1.8, 4.18, 36.02], [3.24, 4.17, 33.78], [4.72, 2.19, 34.03], [0.31, 2.56, 31.97], [1.52, 4.8, 32.04]], "largest_force_eV_per_A": 0.073}, "notes_on_the_results": {"warnings": ["NiFe₂O₄'s bare levels, and so the dipole, are those of its partly filled plane, and may be far from a real surface's. So may the line-up, where the crystals hardly bond."]}, "run_times": ["structure search with the learned potential PET-MAD and D3 (156 atoms): 317 s on 16 vCPUs (AMD EPYC).", "r²SCAN+rVV10 potentials and edges of a bulk crystal in our DFT code, 2 runs (2 to 14 atoms): 13 to 14 s each on 16 vCPUs (AMD EPYC, Intel Xeon).", "HSE06 band edges of a bulk crystal in our DFT code, 2 runs (2 to 14 atoms): 7 to 34 s each on 16 vCPUs (AMD EPYC, Intel Xeon).", "r²SCAN+rVV10 relaxation of a slab in our DFT code, 3 runs (44 to 156 atoms): 57 to 2,571 s each on 16 vCPUs (AMD EPYC, Intel Xeon).", "r²SCAN+rVV10 single point of a slab in our DFT code (156 atoms): 792 s on 60 vCPUs (Intel Xeon).", "r²SCAN+rVV10 single point of a slab in our DFT code, 2 runs (44 to 112 atoms): 36 to 547 s each on 16 vCPUs (Intel Xeon)."]}